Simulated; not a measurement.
{"formula": "La3OsO8", "space_group": "P-1", "property": "orbital make-up of the electronic states", "method": {"name": "r²SCAN, with Löwdin's projections of the states", "program": "our DFT code", "known_error": "In our tests on 61 crystals, our DFT code and VASP agreed within 0.05 eV on a centre and 1 point on a share nine times in ten, but another choice of orbitals often changes a share by 10 to 60% of itself, and typically moves a centre by 0.1 eV, or by 0.3 for an early metal's d and 0.7 for a metal's p."}, "notes": ["Our DFT code projects the states on free atoms' orbitals, made orthogonal by Löwdin's method, and our own script averages over energy, so counts and shares are approximate.", "A shell's centre is the mean energy of the middle 80% of its filled states, over all its element's atoms, and its marks are the means around their 10% and 90% points. Its count includes its share of the bonds, so a formally empty shell has one too.", "What a shell has below the lowest energy that is counted, as in the 2s bands of N, O and F, is left out, so its count can be short.", "Energies are from the valence-band top, and states are counted down to −12 eV. A shell may have gaps between its marks, so its centre is a mean and needn't be a level. Weight in a distant band can pull a mark far out, and the centre too.", "The shares of the highest filled and the lowest empty state are means over any states that are degenerate with them. Those within 0.3 eV can differ, since a flatter band nearby can outweigh that state.", "The rest of the states lies in shells that aren't named, such as most elements' outer s, or in no orbital, as between the atoms. Most metals' empty p shells aren't projected on, so their neighbours' counts and shares take in part of that weight.", "The d shell of La is wide enough to take in part of the neighbours' states, so its weight in the filled states can be too high.", "The f shell of La is empty in the free atom, so its count is mixed in from other states, and its weight in the filled states depends much on the projection.", "These states are calculated without spin–orbit coupling, which would split Os 5d.", "The remaining notes are on the crystal's structure and ground state.", "The magnetic orders were compared without spin–orbit coupling, which is strong on Os, and can change which is lowest.", "r²SCAN can choose the wrong magnetic order, or give one to a crystal that really has none."], "caution": "The crystal's structure or ground state is in some doubt; see the notes after the results.", "values": {"filled_shells": {"La 5d": {"electrons_per_atom": 1.1, "centre_eV": -3.18, "lower_mark_eV": -6.0, "upper_mark_eV": -1.7}, "La 4f": {"electrons_per_atom": 0.2, "centre_eV": -2.26, "lower_mark_eV": -4.5, "upper_mark_eV": -1.3}, "Os 5d": {"electrons_per_atom": 4.8, "centre_eV": -6.28, "lower_mark_eV": -7.0, "upper_mark_eV": -2.1}, "O 2p": {"electrons_per_atom": 4.7, "centre_eV": -3.07, "lower_mark_eV": -6.3, "upper_mark_eV": -1.5}}, "shares_within_0.3_eV_of_the_valence_band_top_percent": {"O 2p": 50, "Os 5d": 41, "La 5d": 4, "La 4f": 2, "the rest": 3}, "shares_within_0.3_eV_of_the_conduction_band_bottom_percent": {"Os 5d": 46, "O 2p": 44, "La 5d": 5, "La 4f": 1, "the rest": 3}, "shares_of_the_highest_filled_state_percent": {"O 2p": 52, "Os 5d": 40, "La 5d": 4, "La 4f": 2, "the rest": 3}, "shares_of_the_lowest_empty_state_percent": {"Os 5d": 47, "O 2p": 42, "La 5d": 6, "La 4f": 1, "the rest": 3}}, "structure": {"cell": {"a": 6.232, "b": 7.548, "c": 7.618, "alpha": 110.39, "beta": 90.19, "gamma": 93.17}, "sites": [["La", "2i", 0.2017, 0.106, 0.3384], ["La", "2i", 0.2725, 0.609, 0.3975], ["La", "2i", 0.2725, 0.6542, 0.8933], ["Os", "2i", 0.2594, 0.1784, 0.8203], ["O", "2i", 0.0076, 0.6473, 0.6713], ["O", "2i", 0.0292, 0.7587, 0.1829], ["O", "2i", 0.1997, 0.9666, 0.5916], ["O", "2i", 0.2275, 0.0257, 0.9547], ["O", "2i", 0.307, 0.3275, 0.6642], ["O", "2i", 0.3128, 0.4002, 0.0327], ["O", "2i", 0.4397, 0.8443, 0.2058], ["O", "2i", 0.49, 0.323, 0.3357]], "relaxed_in": "r²SCAN", "starting_structure": "a guess, made by putting other elements into another crystal's structure, and relaxing or resizing it with learned potentials"}, "ground_state": {"method": "r²SCAN", "program": "our DFT code", "energy_above_hull_meV_per_atom": 0, "magnetic_order": "antiferromagnetic"}, "notes_on_the_results": {"notes": ["The remaining notes are on the crystal's structure and ground state.", "Learned potentials relaxed some other structures of this formula and put them higher, and DFT didn't calculate them, so one may still be lower.", "Without a U, the gap in r²SCAN of a compound with moments on an open d shell can be several times too narrow."]}, "run_times": {"this_property": ["Our DFT code, r²SCAN single point with density of states (24 atoms, 80 k-points, 576-point k-mesh for the density of states, spin-polarised): 4.6 min on 16 vCPUs (AMD EPYC)."]}}